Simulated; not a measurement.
{"material": "Fm-3m Co₂MnGa(110) on F-43m GaP(110)", "family": "metals on semiconductors and insulators", "design": {"substrate": "GaP", "film": "Co2MnGa", "fit": 1}, "method": "One abrupt interface between two stoichiometric slabs in vacuum, at 0 K, with the film strained to the substrate. Indices are on the axes of each space group's standard setting. Each crystal was relaxed beforehand in r²SCAN+rVV10 in VASP. The learned potential PET-MAD ranked its faces and endings, and with D3 chose the arrangement, and but for magnetic metals and some other magnets set the film's thinning and inner displacements and each slab's far face, which DFT holds as they are. r²SCAN+rVV10 in our DFT code (PAW, 480 eV, dipole correction) relaxed up to 6 Å on each side of the interface, and the same atoms of each slab alone, for up to three pairs of endings. The values are those of the pair with the highest work of separation less the cost of its two cuts, which is the potential's less what the bare slabs gain in DFT. Band edges are those of the unstrained bulk crystals in HSE06, plus any spin–orbit shift from r²SCAN in VASP, lined up by the atoms' potentials in each slab's middle, and followed to the interface along any field there.", "check_against_measurements": {"summary": "The barriers were compared with published measurements on 249 pairs, whatever face was measured and with a pair's two barriers related by its measured gap, and were 0.45 eV off for electrons and 0.53 for holes (root mean square), with the largest misses on wide gaps. Their differences between two substrates under one metal beat predicting none, though for electrons only narrowly without the gaps of over 5 eV, but those between two metals on one substrate didn't: they were 0.44 eV off against 0.38, though 70% of those measured at 0.2 eV or more had the right sign. The works were compared with those of 62 pairs, mostly from liquid drops on ceramics or glass and then raised by 28% (the median by which the solid metals' calculated surface energies exceed their liquids' measured surface tensions), and were 0.76 J/m² too high on average, most of all on nitrides, SiC and diamond, and their differences were worse than predicting none (1.04 against 0.54 J/m²). The dipole is unchecked. Where two metals' barriers were calculated to differ by 0.65 eV or more, the measured difference was typically a third of that, so a ranking of metals is the calculation's, and may not hold in real contacts. The 25 electron barriers that were calculated at 0.6 eV or less, with 1.5 eV or more for holes, were 0.5 eV too low on average. About a fifth of the library was added after this comparison: most of its magnets, ordered alloys and semimetals, every crystal of over 24 atoms, and those with Pr, Nd or a noble gas. Eleven electron barriers with those metals, seven of them Cr's, were then 0.77 eV off, or 0.43 without Cr on BN, which was 2.2 eV too low. Three more were stopped unfinished.", "properties": {"electron barrier": {"bar": "missed, with an error in a change of substrate of 0.63 eV, against a bar of 0.40 and 1.31 for predicting no change", "least_change_taken_as_resolved": "0.65 eV"}, "hole barrier": {"bar": "missed, with an error in a change of substrate of 0.80 eV, against a bar of 0.40 and 1.71 for predicting no change", "least_change_taken_as_resolved": "0.8 eV"}}, "failed": {"a barrier's change between two metals on one substrate": "an error of 0.44 eV, against a bar of 0.40 and 0.38 for predicting no change", "work of separation": "an error in a change of 1.04 J/m², against a bar of 0.45 and 0.54 for predicting no change"}}, "known_limit": "Against measurements of liquid metals on crystals with a gap, this method's works of separation did worse than predicting no change. They are those of ideal, clean faces, and can be many times the measured ones, above all on diamond, SiC and nitrides. Our DFT code often warns that a k-mesh, which is shifted off Γ, lacks the crystal's symmetry. For 107 bulk crystals with that warning, the HSE06 gaps were within 0.1 eV of VASP's. Its effect on the slabs is untested.", "warnings": ["r²SCAN often makes a magnetic metal's moments too large, as it may Co₂MnGa's.", "Nothing tests how far the two crystals would react in time, or whether this interface could be grown. Other faces, endings or oxygen contents can give very different values."], "substrate": {"formula": "GaP", "space_group": "F-43m", "lattice_lengths_A": [5.434, 5.434, 5.434], "face": "(110)", "cells_in_the_ending": 1, "outer_planes_before_relaxing": "GaP, GaP at 1.9 Å", "on_the_relaxed_bare_face": "each element's outermost atom lies at a depth of 0.0 Å for P and 0.6 Å for Ga", "hse06_gap_eV": 2.21, "r2scan_rvv10_gap_without_spin_orbit_coupling_eV": 1.79, "spin_orbit_coupling_included": true, "bare_ionisation_energy_eV": 5.75, "bare_electron_affinity_eV": 3.54}, "film": {"formula": "Co2MnGa", "space_group": "Fm-3m", "lattice_lengths_A": [5.66, 5.66, 5.66], "face": "(110)", "cells_in_the_ending": 1, "outer_planes_before_relaxing": "Co₂MnGa, Co₂MnGa at 2.0 Å", "on_the_relaxed_bare_face": "each element's outermost atom lies at a depth of 0.0 Å for Co, 0.0 Å for Ga and 0.1 Å for Mn", "note": "The lattice lengths are the unstrained crystal's, and the bare levels the strained film's.", "bare_work_function_eV": 4.93}, "fit": "1 cell of Co₂MnGa(110) on 1 of GaP(110), with [1-10] along [1-10], in 20.9 Å² and 44 atoms; the film is strained by −4.0% and −4.0% in the plane and +4.4% along its normal", "values": {"electron_barrier_eV": 0.92, "hole_barrier_eV": 1.29, "work_of_separation_J_per_m2": 2.68, "shortest_distance_across_A": 2.15, "interface_dipole_eV": 0.47}, "standard_errors": {}, "definitions": {"electron_barrier_eV": "The substrate's conduction edge less the Fermi level.", "hole_barrier_eV": "The Fermi level less the substrate's valence edge.", "work_of_separation_J_per_m2": "The energy to part the interface into two relaxed slabs, with the film still strained.", "shortest_distance_across_A": "The shortest distance between an atom of the substrate and one of the film.", "interface_dipole_eV": "How far joining raises the film's levels against the substrate's, from where a common vacuum level puts them."}, "search": ["the learned potential PET-MAD, with D3's dispersion, relaxed 32 placings, and has a work of separation of 2.34 J/m² for this one", "GaP ends, before relaxing and in one cell of its face, in GaP, GaP at 1.9 Å", "Co₂MnGa ends, before relaxing and in one cell of its face, in Co₂MnGa, Co₂MnGa at 2.0 Å", "the potential has no spin, and was given Ni in place of Co and Cr in place of Mn", "in the search, magnetic Co₂MnGa kept its bulk's structure throughout"], "other_endings": [], "bonding": "shortest distance across 2.15 Å (Co–P, the film's atom first); contacts within 1.17 times their covalent radii and 0.7 Å of both atoms' shortest: Co–P 9.6 per nm² at 2.15–2.26 Å, Mn–Ga 4.8 per nm² at 2.52 Å, Ga–Ga 4.8 per nm² at 2.55 Å, Mn–P 9.6 per nm² at 2.62–2.64 Å, Co–Ga 9.6 per nm² at 2.67–2.71 Å", "magnetism": ["bulk Co₂MnGa is ferromagnetic, with 0.8 µB on Co and 3.0 µB on Mn and 4.4 µB for each formula unit, which came lowest from 10 collinear starts in VASP's r²SCAN before it was relaxed, by 36 meV for each magnetic atom; longer and non-collinear orders weren't tried, and the real crystal's may differ", "in our DFT code's spheres, which differ from VASP's, its magnetic atoms nearest the interface have 0.8 to 1.0 µB on Co and 3.2 µB on Mn, against 1.4 µB on Co and 3.3 µB on Mn at the bare face; inside the slab they have 0.8 to 0.9 µB on Co and 2.8 µB on Mn", "with spins started as in the bulk, the joined cell has 28.4 µB, and its parts 29.4"], "moments_of_the_structures_atoms_bohr_magnetons": [-0.0, -0.0, -0.0, -0.0, -0.0, -0.0, -0.0, -0.0, -0.0, -0.0, -0.0, -0.0, -0.0, -0.0, 0.0, -0.0, -0.0, 0.0, -0.01, 0.01, 1.34, 1.34, 3.25, -0.08, 1.02, 1.02, 2.87, -0.07, 0.85, 0.86, 2.81, -0.06, 0.81, 0.91, 2.77, -0.06, 1.05, 1.03, 2.8, -0.06, 0.83, 1.02, 3.17, -0.05], "structure": {"cell_A": [[3.843, 0.0, 0.0], [0.0, 5.434, 0.0], [0.0, 0.0, 43.2]], "symbols": "Ga P Ga P Ga P Ga P Ga P Ga P Ga P Ga P Ga P Ga P Co Co Mn Ga Co Co Mn Ga Co Co Mn Ga Co Co Mn Ga Co Co Mn Ga Co Co Mn Ga", "substrate_atoms": 20, "positions_from_the_learned_potential_A": [[1.92, 2.34, 7.26], [3.84, 1.2, 6.66], [3.84, 0.0, 8.71], [1.92, 4.08, 8.8], [1.92, 2.7, 10.72], [3.84, 1.34, 10.69], [0.0, 0.0, 12.62], [1.92, 4.08, 12.62], [1.92, 2.72, 14.54], [0.0, 1.36, 14.54], [0.0, 0.0, 16.47], [1.92, 4.08, 16.47], [1.92, 2.72, 18.39], [0.0, 1.36, 18.39], [0.0, 5.42, 20.26], [1.92, 4.07, 20.33], [1.92, 2.73, 22.25], [3.84, 1.38, 22.17], [0.07, 0.05, 24.01], [1.9, 3.98, 24.25], [3.42, 0.16, 36.54], [3.42, 2.88, 36.54], [1.5, 1.52, 36.54], [1.5, 4.23, 36.54], [1.5, 2.88, 34.45], [1.5, 0.16, 34.45], [3.42, 4.23, 34.45], [3.42, 1.52, 34.45], [3.42, 0.16, 32.36], [3.42, 2.88, 32.36], [1.5, 1.52, 32.36], [1.5, 4.23, 32.36], [1.5, 2.88, 30.27], [1.5, 0.16, 30.27], [3.42, 4.23, 30.27], [3.42, 1.52, 30.27], [3.42, 0.16, 28.18], [3.42, 2.88, 28.18], [1.5, 1.52, 28.18], [1.5, 4.23, 28.18], [1.5, 2.88, 26.1], [1.5, 0.16, 26.1], [3.42, 4.23, 26.1], [3.42, 1.52, 26.1]], "relaxed_positions_A": [[1.92, 2.34, 7.26], [3.84, 1.2, 6.66], [3.84, 0.0, 8.71], [1.92, 4.08, 8.8], [1.92, 2.7, 10.72], [3.84, 1.34, 10.69], [0.0, 0.0, 12.62], [1.92, 4.08, 12.62], [1.92, 2.72, 14.54], [0.0, 1.36, 14.54], [0.0, 0.0, 16.47], [1.92, 4.08, 16.47], [1.92, 2.72, 18.39], [0.0, 1.36, 18.39], [-0.0, 5.43, 20.3], [1.92, 4.07, 20.32], [1.91, 2.72, 22.25], [3.83, 1.35, 22.22], [-0.02, -0.04, 24.06], [1.89, 3.79, 24.35], [3.78, -0.09, 36.46], [3.78, 2.63, 36.46], [1.86, 1.27, 36.46], [1.86, 3.98, 36.46], [1.86, 2.63, 34.38], [1.86, -0.09, 34.38], [3.78, 3.98, 34.38], [3.78, 1.27, 34.38], [3.78, -0.09, 32.29], [3.78, 2.63, 32.29], [1.86, 1.27, 32.29], [1.86, 3.98, 32.29], [1.87, 2.63, 30.22], [1.87, -0.1, 30.23], [3.79, 3.99, 30.25], [3.79, 1.27, 30.25], [3.79, -0.08, 28.19], [3.79, 2.64, 28.22], [1.87, 1.27, 28.18], [1.87, 4.01, 28.17], [1.88, 2.64, 26.17], [1.88, -0.04, 25.95], [3.8, 3.97, 26.14], [3.8, 1.33, 26.21]], "largest_force_eV_per_A": 0.056}, "run_times": ["structure search with the learned potential PET-MAD and D3 (44 atoms): 149 s on 16 vCPUs (AMD EPYC).", "r²SCAN+rVV10 potentials and edges of a bulk crystal in our DFT code (2 atoms): 3 s on 16 vCPUs (AMD EPYC).", "HSE06 band edges of a bulk crystal in our DFT code (2 atoms): 8 s on 16 vCPUs (Intel Xeon).", "r²SCAN+rVV10 relaxation of a slab in our DFT code, 3 runs (20 to 44 atoms): 16 to 710 s each on 16 vCPUs (AMD EPYC, Intel Xeon).", "r²SCAN+rVV10 single point of a slab in our DFT code, 3 runs (20 to 44 atoms): 17 to 497 s each on 16 vCPUs (AMD EPYC, Intel Xeon)."]}